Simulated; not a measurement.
{"material": "P-3m1 HfTe₂(0001) on F-43m AlAs(110)", "family": "metals on semiconductors and insulators", "design": {"substrate": "AlAs", "film": "HfTe2", "fit": 1}, "method": "One abrupt interface between two stoichiometric slabs in vacuum, at 0 K, with the film strained to the substrate. Indices are on the axes of each space group's standard setting. Each crystal was relaxed beforehand in r²SCAN+rVV10 in VASP. The learned potential PET-MAD ranked its faces and endings, and with D3 chose the arrangement, and but for magnetic metals and some other magnets set the film's thinning and inner displacements and each slab's far face, which DFT holds as they are. r²SCAN+rVV10 in our DFT code (PAW, 480 eV, dipole correction) relaxed up to 6 Å on each side of the interface, and the same atoms of each slab alone, for up to three pairs of endings. The values are those of the pair with the highest work of separation less the cost of its two cuts, which is the potential's less what the bare slabs gain in DFT. Band edges are those of the unstrained bulk crystals in HSE06, plus any spin–orbit shift from r²SCAN in VASP, lined up by the atoms' potentials in each slab's middle, and followed to the interface along any field there.", "check_against_measurements": {"summary": "The barriers were compared with published measurements on 249 pairs, whatever face was measured and with a pair's two barriers related by its measured gap, and were 0.45 eV off for electrons and 0.53 for holes (root mean square), with the largest misses on wide gaps. Their differences between two substrates under one metal beat predicting none, though for electrons only narrowly without the gaps of over 5 eV, but those between two metals on one substrate didn't: they were 0.44 eV off against 0.38, though 70% of those measured at 0.2 eV or more had the right sign. The works were compared with those of 62 pairs, mostly from liquid drops on ceramics or glass and then raised by 28% (the median by which the solid metals' calculated surface energies exceed their liquids' measured surface tensions), and were 0.76 J/m² too high on average, most of all on nitrides, SiC and diamond, and their differences were worse than predicting none (1.04 against 0.54 J/m²). The dipole is unchecked. Where two metals' barriers were calculated to differ by 0.65 eV or more, the measured difference was typically a third of that, so a ranking of metals is the calculation's, and may not hold in real contacts. The 25 electron barriers that were calculated at 0.6 eV or less, with 1.5 eV or more for holes, were 0.5 eV too low on average. About a fifth of the library was added after this comparison: most of its magnets, ordered alloys and semimetals, every crystal of over 24 atoms, and those with Pr, Nd or a noble gas. Eleven electron barriers with those metals, seven of them Cr's, were then 0.77 eV off, or 0.43 without Cr on BN, which was 2.2 eV too low. Three more were stopped unfinished.", "properties": {"electron barrier": {"bar": "missed, with an error in a change of substrate of 0.63 eV, against a bar of 0.40 and 1.31 for predicting no change", "least_change_taken_as_resolved": "0.65 eV"}, "hole barrier": {"bar": "missed, with an error in a change of substrate of 0.80 eV, against a bar of 0.40 and 1.71 for predicting no change", "least_change_taken_as_resolved": "0.8 eV"}}, "failed": {"a barrier's change between two metals on one substrate": "an error of 0.44 eV, against a bar of 0.40 and 0.38 for predicting no change", "work of separation": "an error in a change of 1.04 J/m², against a bar of 0.45 and 0.54 for predicting no change"}}, "known_limit": "Against measurements of liquid metals on crystals with a gap, this method's works of separation did worse than predicting no change. They are those of ideal, clean faces, and can be many times the measured ones, above all on diamond, SiC and nitrides. Our DFT code often warns that a k-mesh, which is shifted off Γ, lacks the crystal's symmetry. For 107 bulk crystals with that warning, the HSE06 gaps were within 0.1 eV of VASP's. Its effect on the slabs is untested.", "warnings": ["Nothing tests how far the two crystals would react in time, or whether this interface could be grown. Other faces, endings or oxygen contents can give very different values."], "caution": "Some of these results are doubtful; see the notes after them.", "substrate": {"formula": "AlAs", "space_group": "F-43m", "lattice_lengths_A": [5.667, 5.667, 5.667], "face": "(110)", "cells_in_the_ending": 1, "outer_planes_before_relaxing": "AlAs, AlAs at 2.0 Å", "on_the_relaxed_bare_face": "each element's outermost atom lies at a depth of 0.0 Å for As and 0.7 Å for Al", "hse06_gap_eV": 1.98, "r2scan_rvv10_gap_without_spin_orbit_coupling_eV": 1.76, "spin_orbit_coupling_included": true, "bare_ionisation_energy_eV": 5.74, "bare_electron_affinity_eV": 3.76}, "film": {"formula": "HfTe2", "space_group": "P-3m1", "lattice_lengths_A": [3.964, 3.964, 6.768], "face": "(0001)", "cells_in_the_ending": 1, "outer_planes_before_relaxing": "Te, Hf at 1.7 Å", "on_the_relaxed_bare_face": "each element's outermost atom lies at a depth of 0.0 Å for Te and 1.8 Å for Hf", "note": "The lattice lengths are the unstrained crystal's, and the bare levels the strained film's.", "bare_work_function_eV": 4.86}, "fit": "10 cells of HfTe₂(0001) on 6 of AlAs(110), with [1-100] along [1-1-2], in 136.3 Å² and 168 atoms; the film is strained by +1.1% and −0.9% in the plane and +0.0% along its normal", "values": {"electron_barrier_eV": 1.07, "hole_barrier_eV": 0.91, "work_of_separation_J_per_m2": 0.22, "shortest_distance_across_A": 3.54, "interface_dipole_eV": 0.02}, "standard_errors": {}, "definitions": {"electron_barrier_eV": "The substrate's conduction edge less the Fermi level.", "hole_barrier_eV": "The Fermi level less the substrate's valence edge.", "work_of_separation_J_per_m2": "The energy to part the interface into two relaxed slabs, with the film still strained.", "shortest_distance_across_A": "The shortest distance between an atom of the substrate and one of the film.", "interface_dipole_eV": "How far joining raises the film's levels against the substrate's, from where a common vacuum level puts them."}, "search": ["the learned potential PET-MAD, with D3's dispersion, relaxed 32 placings, and has a work of separation of 0.21 J/m² for this one", "AlAs ends, before relaxing and in one cell of its face, in AlAs, AlAs at 2.0 Å", "HfTe₂ ends, before relaxing and in one cell of its face, in Te, Hf at 1.7 Å"], "other_endings": [], "bonding": "shortest distance across 3.54 Å (Te–As, the film's atom first); contacts within 1.17 times their covalent radii and 0.7 Å of both atoms' shortest: none", "structure": {"cell_A": [[4.007, 5.667, 0.0], [-16.029, 11.334, 0.0], [0.0, 0.0, 43.2]], "symbols": "Al As Al As Al As Al As Al As Al As Al As Al As Al As Al As Al As Al As Al As Al As Al As Al As Al As Al As Al As Al As Al As Al As Al As Al As Al As Al As Al As Al As Al As Al As Al As Al As Al As Al As Al As Al As Al As Al As Al As Al As Al As Al As Al As Al As Al As Al As Al As Al As Al As Al As Al As Al As Al As Al As Te Hf Te Te Hf Te Te Hf Te Te Hf Te Te Hf Te Te Hf Te Te Hf Te Te Hf Te Te Hf Te Te Hf Te Te Hf Te Te Hf Te Te Hf Te Te Hf Te Te Hf Te Te Hf Te Te Hf Te Te Hf Te Te Hf Te Te Hf Te", "substrate_atoms": 108, "positions_from_the_learned_potential_A": [[-12.03, 10.91, 7.23], [-10.02, 15.41, 6.55], [-10.02, 14.18, 8.67], [-12.02, 12.76, 8.78], [-12.02, 11.32, 10.79], [-10.02, 15.56, 10.75], [-10.02, 14.17, 12.77], [-12.02, 12.75, 12.77], [-12.02, 11.33, 14.77], [-14.03, 9.92, 14.77], [-10.02, 14.17, 16.78], [-12.02, 12.75, 16.78], [-12.02, 11.33, 18.76], [-10.02, 15.56, 18.79], [-10.01, 14.19, 20.86], [-12.02, 12.76, 20.78], [-12.01, 10.92, 22.35], [-10.01, 15.42, 22.97], [-4.01, 10.91, 7.23], [-6.01, 9.75, 6.55], [-6.01, 8.52, 8.67], [-8.02, 7.09, 8.78], [-4.01, 11.32, 10.79], [-6.01, 9.89, 10.75], [-6.01, 8.5, 12.77], [-8.01, 7.08, 12.77], [-8.01, 5.67, 14.77], [-6.01, 9.92, 14.77], [-6.01, 8.5, 16.78], [-8.01, 7.08, 16.78], [-4.01, 11.32, 18.76], [-6.01, 9.89, 18.8], [-6.03, 8.51, 20.86], [-8.03, 7.08, 20.77], [-4.03, 10.9, 22.33], [-6.03, 9.72, 22.99], [-8.02, 10.91, 7.23], [-10.02, 9.75, 6.55], [-10.02, 8.52, 8.67], [-8.02, 12.76, 8.78], [-8.01, 11.32, 10.79], [-10.02, 9.89, 10.75], [-10.02, 8.5, 12.77], [-8.01, 12.75, 12.77], [-8.01, 11.33, 14.77], [-10.02, 9.92, 14.77], [-10.02, 8.5, 16.78], [-8.01, 12.75, 16.78], [-8.01, 11.32, 18.76], [-10.02, 9.89, 18.8], [-10.03, 8.52, 20.87], [-8.02, 12.75, 20.77], [-8.02, 10.91, 22.34], [-10.02, 9.73, 22.99], [-4.01, 5.24, 7.23], [-2.01, 9.75, 6.55], [-2.0, 8.52, 8.67], [-4.01, 7.09, 8.78], [-4.01, 5.65, 10.79], [-2.0, 9.89, 10.75], [-2.0, 8.5, 12.77], [-4.01, 7.08, 12.77], [-4.01, 5.67, 14.77], [-6.01, 4.25, 14.77], [-2.0, 8.5, 16.78], [-4.01, 7.08, 16.78], [-4.01, 5.66, 18.76], [-2.0, 9.89, 18.8], [-2.01, 8.52, 20.87], [-4.01, 7.09, 20.77], [-4.01, 5.24, 22.32], [-2.01, 9.76, 22.98], [-12.03, 16.57, 7.23], [2.0, 4.08, 6.55], [2.0, 2.85, 8.67], [-0.0, 1.43, 8.78], [-12.02, 16.99, 10.79], [2.0, 4.22, 10.75], [2.0, 2.83, 12.77], [0.0, 1.42, 12.77], [0.0, 0.0, 14.77], [2.0, 4.25, 14.77], [2.0, 2.83, 16.78], [0.0, 1.42, 16.78], [-12.02, 16.99, 18.76], [2.01, 4.23, 18.8], [2.01, 2.85, 20.88], [0.01, 1.42, 20.77], [-12.01, 16.58, 22.32], [2.02, 4.09, 23.0], [-0.0, 5.24, 7.23], [-2.01, 4.08, 6.55], [-2.0, 2.85, 8.67], [-0.0, 7.09, 8.78], [0.0, 5.65, 10.79], [-2.0, 4.22, 10.75], [-2.0, 2.83, 12.77], [-0.0, 7.08, 12.77], [-0.0, 5.67, 14.77], [-2.0, 4.25, 14.77], [-2.0, 2.83, 16.78], [0.0, 7.08, 16.78], [0.0, 5.65, 18.76], [-2.0, 4.23, 18.78], [-2.0, 2.84, 20.83], [-0.0, 7.09, 20.77], [0.01, 5.24, 22.32], [-2.0, 4.06, 22.95], [2.49, 4.2, 36.65], [-12.61, 13.44, 34.9], [-11.28, 15.32, 33.15], [2.48, 4.14, 29.86], [-12.66, 13.4, 28.06], [-11.36, 15.31, 26.33], [-0.71, 6.46, 36.65], [0.22, 4.37, 34.9], [1.55, 6.26, 33.15], [-0.74, 6.42, 29.93], [0.19, 4.34, 28.15], [1.48, 6.24, 26.39], [-1.12, 2.5, 36.65], [-0.18, 0.4, 34.9], [1.14, 2.29, 33.15], [-1.13, 2.44, 29.9], [-0.23, 0.37, 28.11], [1.06, 2.27, 26.35], [-3.92, 8.73, 36.65], [-2.99, 6.64, 34.9], [-1.66, 8.52, 33.15], [-3.97, 8.74, 29.88], [-3.02, 6.62, 28.18], [-1.68, 8.48, 26.44], [-4.32, 4.76, 36.65], [-3.39, 2.67, 34.9], [-2.06, 4.56, 33.15], [-4.36, 4.74, 29.92], [-3.43, 2.63, 28.19], [-2.11, 4.53, 26.47], [-7.13, 11.0, 36.65], [-6.2, 8.9, 34.9], [-4.87, 10.79, 33.15], [-7.17, 11.0, 29.78], [-6.21, 8.88, 28.09], [-4.84, 10.75, 26.35], [-7.53, 7.03, 36.65], [-6.6, 4.93, 34.9], [-5.27, 6.82, 33.15], [-7.58, 7.04, 29.84], [-6.6, 4.93, 28.14], [-5.27, 6.78, 26.36], [-10.33, 13.26, 36.65], [-9.4, 11.17, 34.9], [-8.07, 13.06, 33.15], [-10.35, 13.23, 29.77], [-9.42, 11.15, 27.99], [-8.09, 13.04, 26.24], [-10.73, 9.3, 36.65], [-9.8, 7.2, 34.9], [-8.47, 9.09, 33.15], [-10.77, 9.29, 29.76], [-9.82, 7.19, 28.03], [-8.46, 9.05, 26.3], [-13.94, 11.56, 36.65], [-13.01, 9.47, 34.9], [-11.68, 11.36, 33.15], [-13.95, 11.5, 29.81], [-13.05, 9.44, 28.01], [-11.73, 11.34, 26.26]], "relaxed_positions_A": [[-12.03, 10.91, 7.23], [-10.02, 15.41, 6.55], [-10.02, 14.18, 8.67], [-12.02, 12.76, 8.78], [-12.02, 11.32, 10.79], [-10.02, 15.56, 10.75], [-10.02, 14.17, 12.77], [-12.02, 12.75, 12.77], [-12.02, 11.33, 14.77], [-14.03, 9.92, 14.77], [-10.02, 14.17, 16.78], [-12.02, 12.75, 16.78], [-12.02, 11.33, 18.77], [-10.02, 15.56, 18.8], [-10.01, 14.19, 20.86], [-12.01, 12.77, 20.78], [-12.01, 10.94, 22.37], [-10.01, 15.42, 22.98], [-4.01, 10.91, 7.23], [-6.01, 9.75, 6.55], [-6.01, 8.52, 8.67], [-8.02, 7.09, 8.78], [-4.01, 11.32, 10.79], [-6.01, 9.89, 10.75], [-6.01, 8.5, 12.77], [-8.01, 7.08, 12.77], [-8.01, 5.67, 14.77], [-6.01, 9.92, 14.77], [-6.01, 8.5, 16.78], [-8.01, 7.08, 16.78], [-4.01, 11.32, 18.76], [-6.01, 9.89, 18.8], [-6.03, 8.51, 20.86], [-8.03, 7.09, 20.77], [-4.03, 10.92, 22.35], [-6.03, 9.73, 22.99], [-8.02, 10.91, 7.23], [-10.02, 9.75, 6.55], [-10.02, 8.52, 8.67], [-8.02, 12.76, 8.78], [-8.01, 11.32, 10.79], [-10.02, 9.89, 10.75], [-10.02, 8.5, 12.77], [-8.01, 12.75, 12.77], [-8.01, 11.33, 14.77], [-10.02, 9.92, 14.77], [-10.02, 8.5, 16.78], [-8.01, 12.75, 16.78], [-8.02, 11.32, 18.77], [-10.02, 9.9, 18.8], [-10.02, 8.52, 20.87], [-8.01, 12.76, 20.78], [-8.02, 10.93, 22.36], [-10.02, 9.74, 23.0], [-4.01, 5.24, 7.23], [-2.01, 9.75, 6.55], [-2.0, 8.52, 8.67], [-4.01, 7.09, 8.78], [-4.01, 5.65, 10.79], [-2.0, 9.89, 10.75], [-2.0, 8.5, 12.77], [-4.01, 7.08, 12.77], [-4.01, 5.67, 14.77], [-6.01, 4.25, 14.77], [-2.0, 8.5, 16.78], [-4.01, 7.08, 16.78], [-4.01, 5.66, 18.76], [-2.0, 9.89, 18.8], [-2.01, 8.52, 20.87], [-4.01, 7.1, 20.77], [-4.01, 5.26, 22.34], [-2.01, 9.76, 22.99], [-12.03, 16.57, 7.23], [2.0, 4.08, 6.55], [2.0, 2.85, 8.67], [-0.0, 1.43, 8.78], [-12.02, 16.99, 10.79], [2.0, 4.22, 10.75], [2.0, 2.83, 12.77], [0.0, 1.42, 12.77], [0.0, 0.0, 14.77], [2.0, 4.25, 14.77], [2.0, 2.83, 16.78], [0.0, 1.42, 16.78], [-12.02, 16.99, 18.76], [2.01, 4.23, 18.81], [2.02, 2.86, 20.88], [0.01, 1.43, 20.77], [-12.01, 16.6, 22.34], [2.02, 4.09, 23.01], [-0.0, 5.24, 7.23], [-2.01, 4.08, 6.55], [-2.0, 2.85, 8.67], [-0.0, 7.09, 8.78], [0.0, 5.65, 10.79], [-2.0, 4.22, 10.75], [-2.0, 2.83, 12.77], [0.0, 7.08, 12.77], [0.0, 5.67, 14.77], [-2.0, 4.25, 14.77], [-2.0, 2.83, 16.78], [0.0, 7.08, 16.78], [0.0, 5.66, 18.76], [-2.0, 4.23, 18.79], [-2.0, 2.85, 20.84], [-0.0, 7.1, 20.77], [0.01, 5.26, 22.34], [-2.0, 4.07, 22.96], [2.48, 4.19, 36.64], [-12.62, 13.43, 34.89], [-11.29, 15.32, 33.15], [2.48, 4.15, 29.86], [-12.66, 13.41, 28.06], [-11.36, 15.3, 26.34], [-0.73, 6.46, 36.64], [0.2, 4.36, 34.89], [1.53, 6.25, 33.15], [-0.73, 6.42, 29.93], [0.18, 4.34, 28.15], [1.47, 6.24, 26.39], [-1.13, 2.49, 36.64], [-0.2, 0.4, 34.89], [1.13, 2.28, 33.15], [-1.12, 2.45, 29.9], [-0.23, 0.37, 28.11], [1.06, 2.26, 26.35], [-3.94, 8.73, 36.64], [-3.01, 6.63, 34.89], [-1.68, 8.52, 33.15], [-3.97, 8.73, 29.88], [-3.01, 6.62, 28.19], [-1.68, 8.47, 26.44], [-4.34, 4.76, 36.64], [-3.41, 2.66, 34.89], [-2.08, 4.55, 33.15], [-4.36, 4.75, 29.92], [-3.43, 2.65, 28.2], [-2.12, 4.52, 26.47], [-7.14, 10.99, 36.64], [-6.21, 8.9, 34.89], [-4.88, 10.79, 33.15], [-7.17, 11.01, 29.78], [-6.21, 8.89, 28.09], [-4.84, 10.75, 26.35], [-7.54, 7.03, 36.64], [-6.61, 4.93, 34.89], [-5.28, 6.82, 33.15], [-7.57, 7.04, 29.83], [-6.61, 4.92, 28.14], [-5.26, 6.78, 26.37], [-10.35, 13.26, 36.64], [-9.42, 11.16, 34.89], [-8.09, 13.05, 33.15], [-10.34, 13.23, 29.76], [-9.42, 11.15, 28.0], [-8.09, 13.03, 26.24], [-10.75, 9.29, 36.64], [-9.82, 7.2, 34.89], [-8.49, 9.09, 33.15], [-10.76, 9.29, 29.75], [-9.82, 7.2, 28.04], [-8.46, 9.05, 26.3], [-13.95, 11.56, 36.64], [-13.02, 9.46, 34.89], [-11.69, 11.35, 33.15], [-13.94, 11.51, 29.8], [-13.05, 9.44, 28.01], [-11.73, 11.34, 26.26]], "largest_force_eV_per_A": 0.017}, "notes_on_the_results": {"warnings": ["HfTe₂ has few states at its Fermi level, which its faces, strain or doping can therefore move, and it's calculated without spin–orbit coupling."]}, "run_times": ["structure search with the learned potential PET-MAD and D3 (168 atoms): 205 s on 16 vCPUs (Intel Xeon).", "r²SCAN+rVV10 potentials and edges of a bulk crystal in our DFT code (2 atoms): 4 s on 16 vCPUs (AMD EPYC).", "HSE06 band edges of a bulk crystal in our DFT code (2 atoms): 6 s on 16 vCPUs (AMD EPYC).", "r²SCAN+rVV10 relaxation of a slab in our DFT code, 3 runs (60 to 168 atoms): 79 to 541 s each on 16 vCPUs (Intel Xeon).", "r²SCAN+rVV10 single point of a slab in our DFT code (168 atoms): 432 s on 60 vCPUs (AMD EPYC).", "r²SCAN+rVV10 single point of a slab in our DFT code, 2 runs (60 to 108 atoms): 223 to 317 s each on 16 vCPUs (AMD EPYC)."]}